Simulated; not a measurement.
{"material": "I4/mmm WSi₂(110) on P-3m1 Pr₂O₃(0001)", "family": "metals on semiconductors and insulators", "design": {"substrate": "Pr2O3", "film": "WSi2", "fit": 1}, "method": "One abrupt interface between two stoichiometric slabs in vacuum, at 0 K, with the film strained to the substrate. Indices are on the axes of each space group's standard setting. Each crystal was relaxed beforehand in r²SCAN+rVV10 in VASP. The learned potential PET-MAD ranked its faces and endings, and with D3 chose the arrangement, and but for magnetic metals and some other magnets set the film's thinning and inner displacements and each slab's far face, which DFT holds as they are. r²SCAN+rVV10 in our DFT code (PAW, 480 eV, dipole correction) relaxed up to 6 Å on each side of the interface, and the same atoms of each slab alone, for up to three pairs of endings. The values are those of the pair with the highest work of separation less the cost of its two cuts, which is the potential's less what the bare slabs gain in DFT. Band edges are those of the unstrained bulk crystals in HSE06, plus any spin–orbit shift from r²SCAN in VASP, lined up by the atoms' potentials in each slab's middle, and followed to the interface along any field there.", "check_against_measurements": {"summary": "The barriers were compared with published measurements on 249 pairs, whatever face was measured and with a pair's two barriers related by its measured gap, and were 0.45 eV off for electrons and 0.53 for holes (root mean square), with the largest misses on wide gaps. Their differences between two substrates under one metal beat predicting none, though for electrons only narrowly without the gaps of over 5 eV, but those between two metals on one substrate didn't: they were 0.44 eV off against 0.38, though 70% of those measured at 0.2 eV or more had the right sign. The works were compared with those of 62 pairs, mostly from liquid drops on ceramics or glass and then raised by 28% (the median by which the solid metals' calculated surface energies exceed their liquids' measured surface tensions), and were 0.76 J/m² too high on average, most of all on nitrides, SiC and diamond, and their differences were worse than predicting none (1.04 against 0.54 J/m²). The dipole is unchecked. Where two metals' barriers were calculated to differ by 0.65 eV or more, the measured difference was typically a third of that, so a ranking of metals is the calculation's, and may not hold in real contacts. The 25 electron barriers that were calculated at 0.6 eV or less, with 1.5 eV or more for holes, were 0.5 eV too low on average. About a fifth of the library was added after this comparison: most of its magnets, ordered alloys and semimetals, every crystal of over 24 atoms, and those with Pr, Nd or a noble gas. Eleven electron barriers with those metals, seven of them Cr's, were then 0.77 eV off, or 0.43 without Cr on BN, which was 2.2 eV too low. Three more were stopped unfinished.", "properties": {"electron barrier": {"bar": "missed, with an error in a change of substrate of 0.63 eV, against a bar of 0.40 and 1.31 for predicting no change", "least_change_taken_as_resolved": "0.65 eV"}, "hole barrier": {"bar": "missed, with an error in a change of substrate of 0.80 eV, against a bar of 0.40 and 1.71 for predicting no change", "least_change_taken_as_resolved": "0.8 eV"}}, "failed": {"a barrier's change between two metals on one substrate": "an error of 0.44 eV, against a bar of 0.40 and 0.38 for predicting no change", "work of separation": "an error in a change of 1.04 J/m², against a bar of 0.45 and 0.54 for predicting no change"}}, "known_limit": "Against measurements of liquid metals on crystals with a gap, this method's works of separation did worse than predicting no change. They are those of ideal, clean faces, and can be many times the measured ones, above all on diamond, SiC and nitrides.", "warnings": ["The 4f electrons of Pr are held in the core, as for a trivalent atom, by pslibrary's PAW files with an added f projector that was set by agreement with VASP.", "In real Pr₂O₃, 4f levels can lie inside this gap, which may then be narrower by over 1 eV, with a higher valence edge, and neither code has them.", "Nothing tests how far the two crystals would react in time, or whether this interface could be grown. Other faces, endings or oxygen contents can give very different values."], "substrate": {"formula": "Pr2O3", "space_group": "P-3m1", "lattice_lengths_A": [3.882, 3.882, 6.031], "face": "(0001)", "cells_in_the_ending": 1, "outer_planes_before_relaxing": "O, Pr at 0.6 Å, O at 2.1 Å", "on_the_relaxed_bare_face": "each element's outermost atom lies at a depth of 0.0 Å for O and 0.6 Å for Pr", "hse06_gap_eV": 5.2, "r2scan_rvv10_gap_without_spin_orbit_coupling_eV": 4.14, "spin_orbit_coupling_included": true, "bare_ionisation_energy_eV": 6.63, "bare_electron_affinity_eV": 1.43}, "film": {"formula": "WSi2", "space_group": "I4/mmm", "lattice_lengths_A": [3.204, 3.204, 7.795], "face": "(110)", "cells_in_the_ending": 1, "outer_planes_before_relaxing": "WSi₂, WSi₂ at 2.3 Å", "on_the_relaxed_bare_face": "each element's outermost atom lies at a depth of 0.0 Å for Si and 0.1 Å for W", "note": "The lattice lengths are the unstrained crystal's, and the bare levels the strained film's.", "bare_work_function_eV": 4.3}, "fit": "3 cells of WSi₂(110) on 4 of Pr₂O₃(0001), with [3-3-1] along [11-20], in 52.2 Å² and 114 atoms; the film is strained by −0.4% and −1.1% in the plane and +0.3% along its normal", "values": {"electron_barrier_eV": 1.26, "hole_barrier_eV": 3.93, "work_of_separation_J_per_m2": 1.26, "shortest_distance_across_A": 1.77, "interface_dipole_eV": 1.61}, "standard_errors": {}, "definitions": {"electron_barrier_eV": "The substrate's conduction edge less the Fermi level.", "hole_barrier_eV": "The Fermi level less the substrate's valence edge.", "work_of_separation_J_per_m2": "The energy to part the interface into two relaxed slabs, with the film still strained.", "shortest_distance_across_A": "The shortest distance between an atom of the substrate and one of the film.", "interface_dipole_eV": "How far joining raises the film's levels against the substrate's, from where a common vacuum level puts them."}, "search": ["the learned potential PET-MAD, with D3's dispersion, relaxed 32 placings, and has a work of separation of 1.53 J/m² for this one", "Pr₂O₃ ends, before relaxing and in one cell of its face, in O, Pr at 0.6 Å, O at 2.1 Å", "WSi₂ ends, before relaxing and in one cell of its face, in WSi₂, WSi₂ at 2.3 Å", "the potential has no spin, and was given La in place of Pr"], "other_endings": [], "bonding": "shortest distance across 1.77 Å (Si–O, the film's atom first); contacts within 1.17 times their covalent radii and 0.7 Å of both atoms' shortest: Si–O 1.9 per nm² at 1.77 Å, W–O 5.7 per nm² at 2.36–2.43 Å, Si–Pr 7.7 per nm² at 2.96–3.23 Å", "structure": {"cell_A": [[7.764, 0.0, 0.0], [-3.882, 6.723, 0.0], [0.0, 0.0, 44.8]], "symbols": "O Pr O Pr O O Pr O Pr O O Pr O Pr O O Pr O Pr O O Pr O Pr O O Pr O Pr O O Pr O Pr O O Pr O Pr O O Pr O Pr O O Pr O Pr O O Pr O Pr O O Pr O Pr O W Si Si W Si Si W Si Si W Si Si W Si Si W Si Si W Si Si W Si Si W Si Si W Si Si W Si Si W Si Si W Si Si W Si Si W Si Si W Si Si W Si Si W Si Si", "substrate_atoms": 60, "positions_from_the_learned_potential_A": [[-0.0, 2.24, 7.24], [1.94, 1.12, 7.9], [0.0, 0.01, 9.45], [-0.0, 2.24, 10.97], [1.94, 1.12, 11.65], [0.0, 2.24, 13.44], [1.94, 1.12, 14.09], [0.0, 0.0, 15.58], [0.0, 2.24, 17.07], [1.94, 1.12, 17.71], [0.0, 2.25, 19.56], [1.98, 1.13, 20.17], [0.0, 0.02, 22.01], [0.4, 2.12, 23.35], [2.4, 0.64, 24.04], [-1.94, 5.6, 7.24], [-0.0, 4.48, 7.9], [-1.94, 3.37, 9.45], [-1.94, 5.6, 10.97], [0.0, 4.48, 11.65], [-1.94, 5.6, 13.44], [0.0, 4.48, 14.09], [-1.94, 3.36, 15.58], [-1.94, 5.6, 17.07], [0.0, 4.48, 17.71], [-1.94, 5.59, 19.55], [-0.0, 4.49, 20.19], [5.57, 3.5, 21.73], [-2.23, 5.35, 23.34], [-0.02, 4.46, 23.87], [3.88, 2.24, 7.24], [5.82, 1.12, 7.9], [3.88, 0.01, 9.45], [3.88, 2.24, 10.97], [5.82, 1.12, 11.65], [3.88, 2.24, 13.44], [5.82, 1.12, 14.09], [3.88, -0.0, 15.58], [3.88, 2.24, 17.07], [5.82, 1.12, 17.71], [3.89, 2.24, 19.47], [5.8, 1.14, 20.16], [4.09, 0.1, 21.66], [3.9, 2.31, 23.41], [6.05, 1.64, 24.07], [1.94, 5.6, 7.24], [3.88, 4.48, 7.9], [1.94, 3.37, 9.45], [1.94, 5.6, 10.97], [3.88, 4.48, 11.65], [1.94, 5.6, 13.44], [3.88, 4.48, 14.09], [1.94, 3.36, 15.58], [1.94, 5.6, 17.07], [3.88, 4.48, 17.71], [1.93, 5.6, 19.55], [3.87, 4.45, 20.16], [1.96, 3.11, 21.72], [1.79, 6.01, 23.32], [3.26, 4.45, 24.06], [0.68, 1.14, 37.38], [3.25, 5.6, 37.55], [1.99, 3.4, 37.56], [2.62, 4.5, 35.18], [1.32, 2.26, 35.26], [0.03, 0.02, 35.26], [0.68, 1.14, 32.97], [3.26, 5.61, 32.97], [1.98, 3.38, 32.97], [2.62, 4.5, 30.72], [1.32, 2.26, 30.73], [0.03, 0.02, 30.73], [0.67, 1.14, 28.48], [3.26, 5.61, 28.44], [1.97, 3.41, 28.45], [2.59, 0.08, 26.21], [1.25, 2.32, 26.31], [0.03, 0.03, 26.24], [0.68, 5.62, 37.38], [-0.63, 3.36, 37.55], [5.87, 1.16, 37.56], [-1.26, 2.26, 35.18], [5.21, 0.02, 35.26], [0.03, 4.5, 35.26], [0.68, 5.62, 32.97], [-0.62, 3.37, 32.97], [5.86, 1.14, 32.97], [-1.26, 2.26, 30.71], [5.2, 0.01, 30.73], [0.03, 4.5, 30.73], [0.68, 5.63, 28.52], [-0.61, 3.4, 28.4], [5.86, 1.14, 28.46], [2.67, 4.47, 26.21], [1.26, 6.63, 26.31], [0.02, 4.51, 25.63], [4.56, 3.38, 37.38], [3.25, 1.12, 37.55], [-1.89, 5.64, 37.56], [2.62, 0.02, 35.18], [-2.56, 4.5, 35.26], [3.91, 2.26, 35.26], [4.56, 3.38, 32.97], [3.26, 1.13, 32.97], [-1.91, 5.63, 32.97], [2.61, 0.02, 30.73], [-2.56, 4.5, 30.74], [3.92, 2.26, 30.74], [4.57, 3.39, 28.51], [3.25, 1.12, 28.48], [-1.89, 5.64, 28.44], [6.43, 2.19, 26.21], [-2.48, 4.49, 26.31], [3.9, 2.26, 26.39]], "relaxed_positions_A": [[-0.0, 2.24, 7.24], [1.94, 1.12, 7.9], [0.0, 0.01, 9.45], [-0.0, 2.24, 10.97], [1.94, 1.12, 11.65], [0.0, 2.24, 13.44], [1.94, 1.12, 14.09], [0.0, 0.0, 15.58], [0.0, 2.24, 17.07], [1.94, 1.12, 17.71], [0.01, 2.25, 19.5], [1.97, 1.13, 20.13], [0.01, 0.01, 21.69], [0.17, 2.14, 23.12], [2.09, 0.96, 23.86], [-1.94, 5.6, 7.24], [-0.0, 4.48, 7.9], [-1.94, 3.37, 9.45], [-1.94, 5.6, 10.97], [0.0, 4.48, 11.65], [-1.94, 5.6, 13.44], [0.0, 4.48, 14.09], [-1.94, 3.36, 15.58], [-1.94, 5.6, 17.07], [0.0, 4.48, 17.71], [-1.94, 5.6, 19.5], [0.0, 4.49, 20.14], [5.71, 3.37, 21.63], [-2.04, 5.53, 23.09], [-0.02, 4.43, 23.65], [3.88, 2.24, 7.24], [5.82, 1.12, 7.9], [3.88, 0.01, 9.45], [3.88, 2.24, 10.97], [5.82, 1.12, 11.65], [3.88, 2.24, 13.44], [5.82, 1.12, 14.09], [3.88, 0.0, 15.58], [3.88, 2.24, 17.07], [5.82, 1.12, 17.71], [3.88, 2.24, 19.44], [5.8, 1.14, 20.13], [3.94, 0.05, 21.61], [3.93, 2.3, 23.26], [5.95, 1.27, 23.91], [1.94, 5.6, 7.24], [3.88, 4.48, 7.9], [1.94, 3.37, 9.45], [1.94, 5.6, 10.97], [3.88, 4.48, 11.65], [1.94, 5.6, 13.44], [3.88, 4.48, 14.09], [1.94, 3.36, 15.58], [1.94, 5.6, 17.07], [3.88, 4.48, 17.71], [1.94, 5.61, 19.49], [3.87, 4.46, 20.13], [1.99, 3.3, 21.64], [1.9, 5.74, 23.11], [3.71, 4.58, 23.91], [0.64, 1.1, 37.27], [3.22, 5.56, 37.43], [1.95, 3.37, 37.44], [2.58, 4.46, 35.06], [1.29, 2.22, 35.14], [-0.01, -0.02, 35.14], [0.64, 1.1, 32.86], [3.22, 5.58, 32.86], [1.94, 3.35, 32.86], [2.58, 4.46, 30.58], [1.28, 2.22, 30.6], [-0.01, -0.02, 30.59], [0.63, 1.11, 28.33], [3.22, 5.56, 28.29], [1.92, 3.37, 28.3], [2.54, 0.01, 26.05], [1.22, 2.28, 26.11], [-0.01, -0.01, 26.13], [0.64, 5.58, 37.27], [-0.67, 3.32, 37.43], [5.83, 1.12, 37.44], [-1.3, 2.22, 35.06], [5.17, -0.02, 35.14], [-0.01, 4.46, 35.14], [0.64, 5.58, 32.86], [-0.66, 3.33, 32.86], [5.82, 1.11, 32.86], [-1.3, 2.22, 30.58], [5.17, -0.03, 30.56], [-0.01, 4.46, 30.6], [0.64, 5.59, 28.34], [-0.65, 3.36, 28.29], [5.82, 1.11, 28.29], [2.61, 4.44, 26.06], [1.22, 6.61, 26.05], [0.0, 4.48, 25.42], [4.53, 3.34, 37.27], [3.22, 1.08, 37.43], [-1.93, 5.61, 37.44], [2.58, -0.02, 35.06], [-2.59, 4.46, 35.14], [3.87, 2.22, 35.14], [4.52, 3.34, 32.86], [3.22, 1.09, 32.86], [-1.94, 5.59, 32.86], [2.57, -0.02, 30.58], [-2.59, 4.46, 30.61], [3.88, 2.22, 30.59], [4.53, 3.34, 28.34], [3.2, 1.07, 28.32], [-1.93, 5.59, 28.29], [6.42, 2.17, 26.04], [-2.52, 4.43, 26.09], [3.86, 2.22, 26.21]], "largest_force_eV_per_A": 0.052}, "run_times": ["structure search with the learned potential PET-MAD and D3 (114 atoms): 156 s on 16 vCPUs (AMD EPYC).", "r²SCAN+rVV10 potentials and edges of a bulk crystal in our DFT code (5 atoms): 10 s on 16 vCPUs (Intel Xeon).", "HSE06 band edges of a bulk crystal in our DFT code (5 atoms): 28 s on 16 vCPUs (Intel Xeon).", "r²SCAN+rVV10 relaxation of a slab in our DFT code, 3 runs (54 to 114 atoms): 87 to 2,277 s each on 16 vCPUs (AMD EPYC, Intel Xeon).", "r²SCAN+rVV10 single point of a slab in our DFT code, 3 runs (54 to 114 atoms): 50 to 480 s each on 16 vCPUs (AMD EPYC, Intel Xeon)."]}